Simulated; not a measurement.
{"series": "On Ir(111) with an adatom, one Ir atom takes 2 Cl and then one CO after another", "what_changes": "their number", "about": "These values are gathered from the members' own records, and the series may have further members that aren't given here. A pair of members is compared in the methods that have both. The methods disagree on it if two put it in opposite orders, each by more than any stated margin, and it's otherwise too close to tell if one is within that margin. Signs are counted likewise. A percentage is null where the mean size is within the margin. Agreement between methods doesn't show that they're right.", "quantities": [{"quantity": "the energy to take up the last ligand, in eV", "methods_and_checks": ["A model of a step in thermal atomic layer etching. Materials and reagents are varied systematically, so this pair needn't be a known or workable etch. Each value is the energy of its equation's right side less the left, so a large positive one is a very unfavourable step. What isn't in square brackets is a gas. Each gas is the one written molecule, though some would condense or form dimers, as those of Al and Ga do strongly. Plane-wave PAW DFT, with no zero-point terms. Learned potentials proposed the structures, r²SCAN+rVV10 converged them, and any other method is a single point on those. RPBE has no dispersion term, so can put a state that dispersion binds, as it does a large adsorbed molecule, far too high. This sort of step hasn't been checked against measurements on surfaces."], "members": [{"member": "1", "note": "[Ir with 2 Cl] + CO → [Ir with 2 Cl and 1 CO]. No carbonyl was checked against measurements, and these methods may all bind CO far too strongly. The hybrids bind two CO to gaseous CoCl₂, NiCl₂ and CuCl 24 to 59% more weakly than r²SCAN+rVV10 does. By a learned potential, the surface with 2 Cl and 1 CO on its Ir atom is metastable by about 0.2 eV.", "r²SCAN+rVV10": -2.33, "rev-vdW-DF2": -2.17, "RPBE": -1.89}, {"member": "2", "note": "[Ir with 2 Cl and 1 CO] + CO → [Ir with 2 Cl and 2 CO]. No carbonyl was checked against measurements, and these methods may all bind CO far too strongly. The hybrids bind two CO to gaseous CoCl₂, NiCl₂ and CuCl 24 to 59% more weakly than r²SCAN+rVV10 does. By a learned potential, the surface with 2 Cl and 2 CO on its Ir atom is metastable by about 0.5 eV. Its own record lists a doubt.", "r²SCAN+rVV10": -1.91, "rev-vdW-DF2": -1.67}, {"member": "3", "note": "No reliable value was found."}]}, {"quantity": "the energy for the atom to leave with its ligands, in eV", "methods_and_checks": ["A model of a step in thermal atomic layer etching. Materials and reagents are varied systematically, so this pair needn't be a known or workable etch. Each value is the energy of its equation's right side less the left, so a large positive one is a very unfavourable step. What isn't in square brackets is a gas. Each gas is the one written molecule, though some would condense or form dimers, as those of Al and Ga do strongly. Plane-wave PAW DFT, with no zero-point terms. Learned potentials proposed the structures, r²SCAN+rVV10 converged them, and any other method is a single point on those. RPBE has no dispersion term, so can put a state that dispersion binds, as it does a large adsorbed molecule, far too high. This sort of step hasn't been checked against measurements on surfaces."], "members": [{"member": "1", "note": "[Ir with 2 Cl and 1 CO] → [flat surface] + IrCl₂(CO). No carbonyl was checked against measurements, and these methods may all bind CO far too strongly. The hybrids bind two CO to gaseous CoCl₂, NiCl₂ and CuCl 24 to 59% more weakly than r²SCAN+rVV10 does. By a learned potential, the surface with 2 Cl and 1 CO on its Ir atom is metastable by about 0.2 eV.", "r²SCAN+rVV10": 4.33, "rev-vdW-DF2": 3.98, "RPBE": 2.45}, {"member": "2", "note": "[Ir with 2 Cl and 2 CO] → [flat surface] + IrCl₂(CO)₂. No carbonyl was checked against measurements, and these methods may all bind CO far too strongly. The hybrids bind two CO to gaseous CoCl₂, NiCl₂ and CuCl 24 to 59% more weakly than r²SCAN+rVV10 does. By a learned potential, the surface with 2 Cl and 2 CO on its Ir atom is metastable by about 0.5 eV. Its own record lists a doubt.", "r²SCAN+rVV10": 4.58, "rev-vdW-DF2": 4.04, "RPBE": 1.98}, {"member": "3", "note": "No reliable value was found."}], "agreement": {"margin": 0.03, "all methods but RPBE": {"on_each_member's_sign": {"agree": 2, "disagree": 0}, "on_each_pair's_order": {"agree": 1, "disagree": 0}}, "all methods": {"on_each_member's_sign": {"agree": 2, "disagree": 0}, "on_each_pair's_order": {"agree": 0, "disagree": 1}}, "rev-vdW-DF2 against r²SCAN+rVV10": {"on_each_member's_sign": {"agree": 2, "disagree": 0}, "on_each_pair's_order": {"agree": 1, "disagree": 0}, "mean_difference": -0.445, "mean_absolute_difference_as_percent_of_the_mean_size": 10.0, "mean_absolute_difference_in_changes_between_members_as_percent_of_their_mean_size": 76.0}, "RPBE against r²SCAN+rVV10": {"on_each_member's_sign": {"agree": 2, "disagree": 0}, "on_each_pair's_order": {"agree": 0, "disagree": 1}, "mean_difference": -2.24, "mean_absolute_difference_as_percent_of_the_mean_size": 50.3, "mean_absolute_difference_in_changes_between_members_as_percent_of_their_mean_size": 288.0}}}, {"quantity": "the energy of the whole removal from this site, in eV", "methods_and_checks": ["A model of a step in thermal atomic layer etching. Materials and reagents are varied systematically, so this pair needn't be a known or workable etch. Each value is the energy of its equation's right side less the left, so a large positive one is a very unfavourable step. What isn't in square brackets is a gas. Each gas is the one written molecule, though some would condense or form dimers, as those of Al and Ga do strongly. Plane-wave PAW DFT, with no zero-point terms. Learned potentials proposed the structures, r²SCAN+rVV10 converged them, and any other method is a single point on those. RPBE has no dispersion term, so can put a state that dispersion binds, as it does a large adsorbed molecule, far too high. This sort of step hasn't been checked against measurements on surfaces."], "members": [{"member": "1", "note": "[surface] + 2 HCl + CO → [flat surface] + IrCl₂(CO) + H₂. No carbonyl was checked against measurements, and these methods may all bind CO far too strongly. The hybrids bind two CO to gaseous CoCl₂, NiCl₂ and CuCl 24 to 59% more weakly than r²SCAN+rVV10 does.", "r²SCAN+rVV10": -0.92, "rev-vdW-DF2": -0.76, "RPBE": -1.01}, {"member": "2", "note": "[surface] + 2 HCl + 2 CO → [flat surface] + IrCl₂(CO)₂ + H₂. No carbonyl was checked against measurements, and these methods may all bind CO far too strongly. The hybrids bind two CO to gaseous CoCl₂, NiCl₂ and CuCl 24 to 59% more weakly than r²SCAN+rVV10 does. Its own record lists a doubt.", "r²SCAN+rVV10": -2.58, "rev-vdW-DF2": -2.37, "RPBE": -2.34}, {"member": "3", "note": "[surface] + 2 HCl + 3 CO → [flat surface] + IrCl₂(CO)₃ + H₂. No carbonyl was checked against measurements, and these methods may all bind CO far too strongly. The hybrids bind two CO to gaseous CoCl₂, NiCl₂ and CuCl 24 to 59% more weakly than r²SCAN+rVV10 does.", "r²SCAN+rVV10": -3.64, "rev-vdW-DF2": -3.31, "RPBE": -3.02}], "agreement": {"margin": 0.03, "all methods but RPBE": {"on_each_member's_sign": {"agree": 3, "disagree": 0}, "on_each_pair's_order": {"agree": 3, "disagree": 0}}, "all methods": {"on_each_member's_sign": {"agree": 3, "disagree": 0}, "on_each_pair's_order": {"agree": 3, "disagree": 0}}, "rev-vdW-DF2 against r²SCAN+rVV10": {"on_each_member's_sign": {"agree": 3, "disagree": 0}, "on_each_pair's_order": {"agree": 3, "disagree": 0}, "mean_difference": 0.233, "mean_absolute_difference_as_percent_of_the_mean_size": 9.8, "mean_absolute_difference_in_changes_between_members_as_percent_of_their_mean_size": 6.3}, "RPBE against r²SCAN+rVV10": {"on_each_member's_sign": {"agree": 3, "disagree": 0}, "on_each_pair's_order": {"agree": 3, "disagree": 0}, "mean_difference": 0.257, "mean_absolute_difference_as_percent_of_the_mean_size": 13.3, "mean_absolute_difference_in_changes_between_members_as_percent_of_their_mean_size": 26.1}}}, {"quantity": "the energy of the whole removal from the bulk crystal, in eV", "methods_and_checks": ["A model of a step in thermal atomic layer etching. Materials and reagents are varied systematically, so this pair needn't be a known or workable etch. Each value is the energy of its equation's right side less the left, so a large positive one is a very unfavourable step. What isn't in square brackets is a gas. Each gas is the one written molecule, though some would condense or form dimers, as those of Al and Ga do strongly. Plane-wave PAW DFT, with no zero-point terms. Learned potentials proposed the structures, r²SCAN+rVV10 converged them, and any other method is a single point on those. RPBE has no dispersion term, so can put a state that dispersion binds, as it does a large adsorbed molecule, far too high. This sort of step hasn't been checked against measurements on surfaces."], "members": [{"member": "1", "note": "[Ir's share of the crystal] + 2 HCl + CO → IrCl₂(CO) + H₂. No carbonyl was checked against measurements, and these methods may all bind CO far too strongly. The hybrids bind two CO to gaseous CoCl₂, NiCl₂ and CuCl 24 to 59% more weakly than r²SCAN+rVV10 does.", "r²SCAN+rVV10": 1.22, "rev-vdW-DF2": 1.23, "RPBE": 0.78}, {"member": "2", "note": "[Ir's share of the crystal] + 2 HCl + 2 CO → IrCl₂(CO)₂ + H₂. No carbonyl was checked against measurements, and these methods may all bind CO far too strongly. The hybrids bind two CO to gaseous CoCl₂, NiCl₂ and CuCl 24 to 59% more weakly than r²SCAN+rVV10 does. Its own record lists a doubt.", "r²SCAN+rVV10": -0.45, "rev-vdW-DF2": -0.38, "RPBE": -0.55}, {"member": "3", "note": "[Ir's share of the crystal] + 2 HCl + 3 CO → IrCl₂(CO)₃ + H₂. No carbonyl was checked against measurements, and these methods may all bind CO far too strongly. The hybrids bind two CO to gaseous CoCl₂, NiCl₂ and CuCl 24 to 59% more weakly than r²SCAN+rVV10 does.", "r²SCAN+rVV10": -1.5, "rev-vdW-DF2": -1.33, "RPBE": -1.23}], "agreement": {"margin": 0.03, "all methods but RPBE": {"on_each_member's_sign": {"agree": 3, "disagree": 0}, "on_each_pair's_order": {"agree": 3, "disagree": 0}}, "all methods": {"on_each_member's_sign": {"agree": 3, "disagree": 0}, "on_each_pair's_order": {"agree": 3, "disagree": 0}}, "rev-vdW-DF2 against r²SCAN+rVV10": {"on_each_member's_sign": {"agree": 3, "disagree": 0}, "on_each_pair's_order": {"agree": 3, "disagree": 0}, "mean_difference": 0.0833, "mean_absolute_difference_as_percent_of_the_mean_size": 7.9, "mean_absolute_difference_in_changes_between_members_as_percent_of_their_mean_size": 5.9}, "RPBE against r²SCAN+rVV10": {"on_each_member's_sign": {"agree": 3, "disagree": 0}, "on_each_pair's_order": {"agree": 3, "disagree": 0}, "mean_difference": -0.09, "mean_absolute_difference_as_percent_of_the_mean_size": 25.6, "mean_absolute_difference_in_changes_between_members_as_percent_of_their_mean_size": 26.1}}}]}